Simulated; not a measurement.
{"film": "amorphous In–Ga–Zn oxide (In:Ga:Zn = 1:3:2)", "defect": "an oxygen vacancy", "series": "Oxygen vacancies in amorphous In–Ga–Zn oxide (In:Ga:Zn = 1:3:2), from site to site", "method": "Plane-wave PAW DFT in our DFT code, at the one k-point (¼, ¼, ¼) and at the film's own fixed lattice. r²SCAN found the structures, with the middle of a smooth cutoff at 330 eV in the searches and then at 540 eV. HSE06, DD-PBE0 and HISS are single points at those structures, at 510 eV. DD-PBE0 has 1/ε∞ = 0.294 of exact exchange, by the film's calculated ε∞, and HISS is a double range-separated hybrid. An even number of electrons was relaxed without spin, and then tested for a lower magnetic state in r²SCAN, but in the hybrids only at saddles with a narrow gap. \"HSE06, relaxed\" is no single point, but has each structure converged again in HSE06. At each charge DFT relaxed starting structures about the site, and for a full shell that stayed there a learned potential proposed more. The lowest form at the site was taken, which needn't be the lowest in the cell. Where hops were searched, it then settled, step by step, into any lower minimum that it reaches with its electrons kept, either over less than 0.2 eV or, if that minimum is no hop away, by a way no higher than its lowest hop. Values are for the settled form unless they say otherwise. A vacancy lies at that O site of the perfect film which is left over when all O are matched to those by the least movement, so it can move while trapped electrons stay on some of the same metals. An ionised one often settles at another site, and its main level then includes that move. Annealing, which wasn't done, would let an ionised one find lower sites and the glass close up further about it, and so raise its levels. A hop moves an O or H by over 1.5 Å to another site, or changes what an H is bonded to. It keeps any trapped electrons at every minimum and saddle on its way, and in r²SCAN has a barrier back of at least 0.15 eV. Its barrier is r²SCAN's highest saddle over the start, with no zero-point energy or correction for images. Where it has several, those within 0.1 eV of that one were tested too, and some lower ones, as where its prefactor is large. Its rate adds the waiting time over any of them that lengthens the wait by a quarter or more in some method. An untested one may still be the slowest. A rate is along that one way, and counts no time in any minimum but the start. A hop's end may fall further. A single hop may be undone, so these aren't the activation energies of diffusion. Climbing-image nudged elastic bands (NEBs) ran towards the likeliest neighbouring minima. A saddle was sought at each hump, and any that converged was relaxed down both sides, until saddles, or NEBs with no hump, joined the two ends, or a few rounds had run. The lowest hops found are given, with each sort of end in turn. Rates are from harmonic transition-state theory with quantum modes and no thermal expansion, times Skodje and Truhlar's tunnelling factor for a parabolic barrier. A prefactor is one saddle's rate divided by exp(−barrier/kT), so it includes the zero-point energy, which the barrier leaves out. Every method's rate has r²SCAN's prefactor, in which any other mode within 15 cm⁻¹ of zero counts as 15. The modes are the whole cell's, at the lower cutoff. Structures and charges are r²SCAN's. In, Ga and Zn count as bonded to O within 2.65, 2.35 and 2.5 Å, and to H within 2.45, 2.2 and 2.25. A bond to O is broken or made if it passes that by 0.15 Å on both sides. Coordinates are in Å from the O, the vacant site, the H or the middle of two H.", "film's_making": "The film is modelled by 8 cubic, periodic and stoichiometric cells of 168 atoms, with no surface and no hydrogen of their own. A learned potential cooled each from a melt, at 10 K/ps from 1,900 to 700 K, at no pressure. r²SCAN relaxed the cells to zero pressure, though a cube keeps a shear stress of about 1 GPa, and aged them: it put a vacancy (neutral, and +2) or a proton at each O, or a hydride beside each metal atom, relaxed, undid that and relaxed again, and kept any form that was over 0.04 eV lower with no O–O or metal–metal bond. A wider search can still find lower ones. A sputtered or ALD film isn't made so, and its structure may differ.", "known_errors": "At 34 sites r²SCAN's search was repeated with twice the effort and another seed. Of their 50 lowest barriers, 37 stayed within 0.05 eV. The rest moved by a median of 24%, and three several-fold, mostly as the defect began in another form. At the full cutoff and with opposite finite differences, 12 hops' r²SCAN prefactors moved by 0.08 of a decade (root mean square; 20%), but the harmonic approximation itself wasn't tested. Converged again in cells eight times as large, in r²SCAN at the lower cutoff, 61 barriers moved by 0.10 eV (root mean square; 12% of their mean), and most where the defect rearranges the film widely. Nine more had saddles whose filled level lay over r²SCAN's conduction edge or within 0.3 eV of it, and at least four of those ionised. Even with their electrons kept at the defect, the nine fell by 25% on average (17% in HSE06 at those structures), and two by over 75%. At the same structures, 31 r²SCAN barriers differed in VASP by 0.05 eV (root mean square; 6%). Against the RPA at the same structures, 36 barriers of defects with H were on average 12% lower in r²SCAN, and 7 to 8% in HSE06 and DD-PBE0, while HISS's scattered by 12%. For 24 of bare vacancies, the root mean square difference was 5% in HSE06 and DD-PBE0, 10% in r²SCAN and 14% in HISS. ", "lab_check": "We found no measured barrier or rate that is known to be this defect's, so these values are unchecked. Models of films' anneals and transistors' drift that were built on like calculations have missed their tests against measurements.", "cell": {"atoms": "In12 Ga36 Zn24 O96", "side_Å": 12.93, "film's_density_g/cm³": 5.48}, "site": "cell 7, site 116 (In2Zn2), an O that was chosen at random, apart from its cell's others", "charges": [{"charge": "+2", "start": {"vacant_O_site_in_the_perfect_film": {"its_metals_(and_how_many_O_each_has)": "Zn at 1.97 Å (4 O), Zn at 2.03 Å (4 O), In at 2.08 Å (5 O), In at 2.26 Å (5 O)", "Bader_charge_e": -1.28, "electron's_potential_energy_over_the_mean_at_O_eV": -0.11}}, "search": "10 relaxations at neighbouring places, 23 NEBs and 26 saddles", "hops": [{"hop": "the vacancy moves", "saddles_on_the_way": 2, "film's_change": {"furthest_move": "O by 2.11 Å", "move_over_0.5_Å": "1 O, 4 Zn and 1 In", "bonds_broken": "2 In–O and 4 Zn–O", "bonds_made": "6 Zn–O"}, "saddle": {"its_unstable_mode_moves_most": "O", "moving_O's_metals": "In at 2.05 Å (5 O), In at 2.08 Å (5 O)", "atoms_within_3.5_Å_of_the_moving_O_xyz": "O 0.00 0.00 0.00; In 1.34 0.86 1.29; In -0.89 0.78 -1.72; Zn 2.00 -1.41 -1.07; O -1.50 -1.22 -2.08; O 2.72 -0.65 0.64; In -2.43 -0.86 1.34; O 0.81 -2.76 -0.66; O 0.03 2.56 1.52; O -2.29 1.83 -0.56; Ga -1.76 2.56 1.05; O -1.69 -2.72 0.72; O -2.34 1.15 2.22; Ga -0.53 -2.78 -1.94; Ga 0.04 -3.34 0.91", "imaginary_wavenumber_cm⁻¹": 151}, "end": {"metals_about_the_emptied_site": "In2Zn"}, "end_over_the_start_eV": {"r²SCAN": -0.5, "HSE06": -0.64, "DD-PBE0": -0.71, "HISS": -0.84, "HSE06, relaxed": -0.65}, "barrier_eV": {"r²SCAN": 0.54, "HSE06": 0.49, "DD-PBE0": 0.47, "HISS": 0.41, "HSE06, relaxed": 0.49}, "barrier's_range_across_methods": {"eV": 0.13, "percent_of_their_mean": 28}, "zero-point_change_eV": 0.05, "rates": {"100 °C": {"prefactor_THz": 0.15, "log10_of_the_rate_per_second": {"r²SCAN": 3.9, "HSE06": 4.5, "DD-PBE0": 4.9, "HISS": 5.7, "HSE06, relaxed": 4.6}, "range_in_decades": 1.8}, "250 °C": {"prefactor_THz": 0.19, "log10_of_the_rate_per_second": {"r²SCAN": 6.1, "HSE06": 6.6, "DD-PBE0": 6.8, "HISS": 7.4, "HSE06, relaxed": 6.6}, "range_in_decades": 1.3}, "400 °C": {"prefactor_THz": 0.21, "log10_of_the_rate_per_second": {"r²SCAN": 7.3, "HSE06": 7.7, "DD-PBE0": 7.8, "HISS": 8.3, "HSE06, relaxed": 7.7}, "range_in_decades": 1.0}}}, {"hop": "the vacancy moves", "saddles_on_the_way": 5, "film's_change": {"furthest_move": "O by 3.51 Å", "move_over_0.5_Å": "5 O, 3 Zn, 1 In and 2 Ga", "bonds_broken": "5 In–O, 3 Ga–O and 3 Zn–O", "bonds_made": "3 In–O, 1 Ga–O and 7 Zn–O"}, "saddle": {"its_unstable_mode_moves_most": "O", "moving_O's_metals": "In at 2.05 Å (4 O), Zn at 2.07 Å (4 O), In at 2.18 Å (6 O)", "atoms_within_3.5_Å_of_the_moving_O_xyz": "O 0.00 0.00 0.00; In -0.76 -0.60 -1.80; Zn 1.32 1.31 -0.90; In 0.97 -0.85 1.76; O 0.28 1.13 2.45; Ga -1.43 1.34 1.95; O 0.16 1.15 -2.53; O 2.56 0.94 0.73; Ga 1.62 2.20 1.74; O -0.39 -2.27 2.40; O 2.45 -2.18 0.89; O -1.43 -2.60 -1.69; O -2.36 -0.09 2.54", "imaginary_wavenumber_cm⁻¹": 87}, "end": {"metals_about_the_emptied_site": "InGa2"}, "end_over_the_start_eV": {"r²SCAN": -0.14, "HSE06": -0.22, "DD-PBE0": -0.23, "HISS": -0.19}, "barrier_eV": {"r²SCAN": 0.79, "HSE06": 0.73, "DD-PBE0": 0.76, "HISS": 0.85, "HSE06, relaxed": 0.73}, "barrier's_range_across_methods": {"eV": 0.12, "percent_of_their_mean": 16}, "zero-point_change_eV": -0.01, "other_saddles_that_slow_it": [{"over_r²SCAN's_highest_eV": {"r²SCAN": -0.09, "HSE06": -0.15, "DD-PBE0": -0.21, "HISS": -0.39}, "imaginary_wavenumber_cm⁻¹": 74, "zero-point_change_eV": 0.07, "prefactor_THz": {"100 °C": 1.0, "250 °C": 1.5, "400 °C": 1.8}}, {"over_r²SCAN's_highest_eV": {"r²SCAN": -0.11, "HSE06": -0.15, "DD-PBE0": -0.19, "HISS": -0.34}, "imaginary_wavenumber_cm⁻¹": 73, "zero-point_change_eV": 0.05, "prefactor_THz": {"100 °C": 3.0, "250 °C": 4.2, "400 °C": 4.8}}], "rates": {"100 °C": {"prefactor_THz": 110.0, "log10_of_the_rate_per_second": {"r²SCAN": 2.4, "HSE06": 3.7, "DD-PBE0": 3.7, "HISS": 2.6, "HSE06, relaxed": 3.9}, "range_in_decades": 1.4}, "250 °C": {"prefactor_THz": 120.0, "log10_of_the_rate_per_second": {"r²SCAN": 5.3, "HSE06": 6.3, "DD-PBE0": 6.5, "HISS": 5.9, "HSE06, relaxed": 6.4}, "range_in_decades": 1.1}, "400 °C": {"prefactor_THz": 120.0, "log10_of_the_rate_per_second": {"r²SCAN": 6.9, "HSE06": 7.7, "DD-PBE0": 7.8, "HISS": 7.7, "HSE06, relaxed": 7.7}, "range_in_decades": 1.0}}, "notes": ["At the end, relaxing in HSE06 led to another structure, with a move of 0.6 Å, so that has no value.", "Its rates count the other saddles given too, while the barrier and the prefactor beside them are those of r²SCAN's highest alone. A height over it is from single points at both saddles, as the search left them, with spin tested only at a narrow gap. Relaxed HSE06 takes HSE06's."]}, {"hop": "the vacancy moves", "saddles_on_the_way": 4, "film's_change": {"furthest_move": "O by 2.26 Å", "move_over_0.5_Å": "4 O, 5 Zn, 3 Ga and 1 In", "bonds_broken": "3 In–O, 3 Ga–O and 6 Zn–O", "bonds_made": "2 In–O, 2 Ga–O and 6 Zn–O"}, "saddle": {"its_unstable_mode_moves_most": "Ga", "moving_O's_metals": "Zn at 1.97 Å (3 O), Zn at 2.01 Å (5 O), In at 2.09 Å (4 O)", "atoms_within_3.5_Å_of_the_moving_O_xyz": "O 0.00 0.00 0.00; Zn -0.33 -1.15 -1.56; Zn 1.50 1.08 -0.79; In -1.46 0.95 1.16; Ga 0.59 -2.39 0.93; O 1.35 -0.76 -2.27; O 2.60 0.73 0.80; Ga 1.71 0.19 2.28; O 0.15 1.28 2.57; O -1.93 -1.93 -1.10; O -1.07 -2.45 1.62; O 0.16 3.11 -0.38; O 1.48 -1.63 2.29; O -2.89 -0.50 1.41; O 1.38 -3.07 -0.53", "imaginary_wavenumber_cm⁻¹": 129}, "end": {"metals_about_the_emptied_site": "InGaZn2"}, "end_over_the_start_eV": {"r²SCAN": -0.15, "HSE06": -0.27, "DD-PBE0": -0.3, "HISS": -0.36, "HSE06, relaxed": -0.28}, "barrier_eV": {"r²SCAN": 0.84, "HSE06": 0.7, "DD-PBE0": 0.66, "HISS": 0.54, "HSE06, relaxed": 0.69}, "barrier's_range_across_methods": {"eV": 0.3, "percent_of_their_mean": 43}, "zero-point_change_eV": 0.06, "other_saddles_that_slow_it": [{"over_r²SCAN's_highest_eV": {"r²SCAN": -0.14, "HSE06": -0.12, "DD-PBE0": -0.11, "HISS": -0.09}, "imaginary_wavenumber_cm⁻¹": 74, "zero-point_change_eV": 0.07, "prefactor_THz": {"100 °C": 1.0, "250 °C": 1.5, "400 °C": 1.8}}, {"over_r²SCAN's_highest_eV": {"r²SCAN": -0.15, "HSE06": -0.11, "DD-PBE0": -0.1, "HISS": -0.04}, "imaginary_wavenumber_cm⁻¹": 73, "zero-point_change_eV": 0.05, "prefactor_THz": {"100 °C": 3.0, "250 °C": 4.2, "400 °C": 4.8}}], "rates": {"100 °C": {"prefactor_THz": 9.2, "log10_of_the_rate_per_second": {"r²SCAN": 1.6, "HSE06": 3.4, "DD-PBE0": 3.9, "HISS": 5.2, "HSE06, relaxed": 3.5}, "range_in_decades": 3.7}, "250 °C": {"prefactor_THz": 14.0, "log10_of_the_rate_per_second": {"r²SCAN": 4.9, "HSE06": 6.1, "DD-PBE0": 6.5, "HISS": 7.4, "HSE06, relaxed": 6.2}, "range_in_decades": 2.5}, "400 °C": {"prefactor_THz": 18.0, "log10_of_the_rate_per_second": {"r²SCAN": 6.6, "HSE06": 7.5, "DD-PBE0": 7.8, "HISS": 8.5, "HSE06, relaxed": 7.6}, "range_in_decades": 1.8}}, "notes": ["Its rates count the other saddles given too, while the barrier and the prefactor beside them are those of r²SCAN's highest alone. A height over it is from single points at both saddles, as the search left them, with spin tested only at a narrow gap. Relaxed HSE06 takes HSE06's."]}]}, {"charge": "0", "start": {"vacant_O_site_in_the_perfect_film": {"its_metals_(and_how_many_O_each_has)": "Zn at 1.97 Å (4 O), Zn at 2.03 Å (4 O), In at 2.08 Å (5 O), In at 2.26 Å (5 O)", "Bader_charge_e": -1.28, "electron's_potential_energy_over_the_mean_at_O_eV": -0.11}, "trapped_electrons": {"of_the_highest_filled_level": "In with 4 O has 21% (and gains 0.70 e), Zn with 3 O has 20% (and gains 0.44 e)", "closest_of_those_metals": "In–Zn at 2.72 Å, against 3.53 in the perfect film"}}, "search": "11 relaxations at neighbouring places, 17 NEBs and 16 saddles", "hops": [{"hop": "the vacancy moves", "saddles_on_the_way": 1, "film's_change": {"furthest_move": "O by 3.04 Å", "move_over_0.5_Å": "2 O, 2 Zn and 2 In", "bonds_broken": "2 In–O and 4 Zn–O", "bonds_made": "2 In–O and 2 Zn–O"}, "saddle": {"its_unstable_mode_moves_most": "O", "moving_O's_metals": "Zn at 2.00 Å (4 O), Zn at 2.13 Å (4 O), Zn at 2.15 Å (4 O), In at 2.53 Å (4 O)", "atoms_within_3.5_Å_of_the_moving_O_xyz": "O 0.00 0.00 0.00; Zn -0.02 -0.49 -1.94; Zn -0.23 -1.62 1.37; Zn -0.28 1.78 1.17; In 1.56 1.79 -0.87; In -2.67 0.07 0.66; O -1.88 2.02 0.17; O 1.77 -1.92 1.14; O -1.83 -1.13 -2.39; Zn 2.16 -0.36 2.44; Zn 2.44 -2.09 -0.75; O 1.13 3.12 0.71; O 1.51 -1.82 -2.50; O 0.56 1.70 2.95", "imaginary_wavenumber_cm⁻¹": 296}, "end": {"trapped_electrons": {"of_the_highest_filled_level": "In with 3 O has 21% (and gains 0.74 e), Zn with 3 O has 18% (and gains 0.36 e)", "closest_of_those_metals": "In–Zn at 2.69 Å, against 3.39 in the perfect film"}, "metals_about_the_emptied_site": "InZn2"}, "end_over_the_start_eV": {"r²SCAN": -0.51, "HSE06": -0.46, "DD-PBE0": -0.47, "HISS": -0.48, "HSE06, relaxed": -0.45}, "barrier_eV": {"r²SCAN": 1.31, "HSE06": 1.56, "DD-PBE0": 1.72, "HISS": 2.0, "HSE06, relaxed": 1.57}, "barrier's_range_across_methods": {"eV": 0.69, "percent_of_their_mean": 42}, "zero-point_change_eV": -0.07, "rates": {"100 °C": {"prefactor_THz": 75.0, "log10_of_the_rate_per_second": {"r²SCAN": -3.8, "HSE06": -7.2, "DD-PBE0": -9.3, "HISS": -13.1, "HSE06, relaxed": -7.3}, "range_in_decades": 9.3}, "250 °C": {"prefactor_THz": 57.0, "log10_of_the_rate_per_second": {"r²SCAN": 1.1, "HSE06": -1.3, "DD-PBE0": -2.8, "HISS": -5.5, "HSE06, relaxed": -1.3}, "range_in_decades": 6.7}, "400 °C": {"prefactor_THz": 50.0, "log10_of_the_rate_per_second": {"r²SCAN": 3.9, "HSE06": 2.0, "DD-PBE0": 0.8, "HISS": -1.3, "HSE06, relaxed": 2.0}, "range_in_decades": 5.2}}, "notes": ["At the saddle, in HISS, two electrons are unpaired, though the structure was found without spin."]}]}], "note_on_the_runs": "A run of rough relaxations has up to four, with the time of all and the steps of the longest.", "run_times": ["rough r²SCAN relaxations of a search, in our DFT code, 6 runs (167 atoms): 179 to 588 s each on 8 vCPUs (AMD EPYC).", "rough r²SCAN bands, with their saddles and descents, in our DFT code, 40 runs (167 atoms): 101 to 1,729 s each on 8 vCPUs (AMD EPYC, Intel Xeon).", "r²SCAN saddle search and single point, in our DFT code, 4 runs (167 atoms): 255 to 372 s each on 8 vCPUs (AMD EPYC).", "single points in HSE06, DD-PBE0, HISS, with the search for lower states, in our DFT code, 7 runs (167 atoms): 42 to 271 s each on one H200.", "HSE06 saddle search and single point, in our DFT code, 4 runs (167 atoms): 26 to 36 s each on one H200.", "r²SCAN relaxation and single point, in our DFT code, 4 runs (167 atoms): 227 to 277 s each on 8 vCPUs (AMD EPYC, Intel Xeon).", "HSE06 relaxation and single point, in our DFT code, 4 runs (167 atoms): 23 to 27 s each on one H200.", "the whole cell's rough r²SCAN force constants, by finite differences, in our DFT code, 6 runs (167 atoms): 154 to 188 s each on one H200.", "single points in HSE06, DD-PBE0, HISS, with the search for lower states, in our DFT code (167 atoms): 40 s on one H100.", "the whole cell's rough r²SCAN force constants, by finite differences, in our DFT code, 2 runs (167 atoms): 194 to 209 s each on one H100.", "single points in r²SCAN, HSE06, DD-PBE0, HISS, with the search for lower states, in our DFT code, 4 runs (167 atoms): 40 to 49 s each on one H100."]}